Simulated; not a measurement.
{"material": "4H SiC(11-20) on P2₁ HfZrO₄(001) [ferroelectric hafnia (100)]", "family": "junctions of semiconductors and insulators", "design": {"substrate": "HfZrO4 P2_1", "film": "SiC 4H", "fit": 1}, "method": "One abrupt interface between two stoichiometric slabs in vacuum, at 0 K, with the film strained to the substrate. Indices are on the axes of each space group's standard setting. Each crystal was relaxed beforehand in r²SCAN+rVV10 in VASP. The learned potential PET-MAD ranked its faces and endings, and with D3 chose the arrangement, and but for magnetic metals and some other magnets set the film's thinning and inner displacements and each slab's far face, which DFT holds as they are. r²SCAN+rVV10 in our DFT code (PAW, 480 eV, dipole correction) relaxed up to 6 Å on each side of the interface, and the same atoms of each slab alone, for up to three pairs of endings. The values are those of the pair with the highest work of separation less the cost of its two cuts, which is the potential's less what the bare slabs gain in DFT. Band edges are those of the unstrained bulk crystals in HSE06, plus any spin–orbit shift from r²SCAN in VASP, lined up by the atoms' potentials in each slab's middle, and followed to the interface along any field there.", "check_against_measurements": {"summary": "The valence offsets were compared with published measurements on 103 pairs, whatever face was measured, and the conduction offsets on 40, many of them derived from measured gaps. They were 0.91 and 0.93 eV off (root mean square). Half of the valence offsets were within 0.38 eV, but 19 missed by over 1 eV, and the worst by 3.9 eV. Sorted afterwards, those with a face that is said to be made neutral by a partly filled plane, or with a warning of a field, did no better than predicting no change, and those with a gap of over 6 eV were about 1.2 eV off. The work and the dipole are unchecked. About a fifth of the library was added after this comparison: most of its magnets, ordered alloys and semimetals, every crystal of over 24 atoms, and those with Pr, Nd or a noble gas.", "properties": {"valence offset": {"bar": "missed, with a mean error in a change of 0.92 eV, against a bar of 0.35 and 1.76 for predicting no change", "least_change_taken_as_resolved": "0.95 eV"}, "conduction offset": {"bar": "missed, with a mean error in a change of 0.70 eV, against a bar of 0.35 and 1.42 for predicting no change", "least_change_taken_as_resolved": "0.95 eV"}}}, "warnings": ["Under this face, HfZrO₄'s ordered cell has planes with unlike shares of Hf and Zr, where a random alloy's are alike. So its bare levels and the values belong to this ordering and ending, and needn't be the alloy's.", "HfZrO₄ is a small ordered cell, which stands for a crystal whose mixed atoms are usually disordered. Its gap and band edges may differ from a random one's by a few tenths of an eV.", "Nothing tests how far the two crystals would react in time, or whether this interface could be grown. Other faces, endings or oxygen contents can give very different values."], "caution": "Some of these results are doubtful; see the notes after them.", "substrate": {"formula": "HfZrO4", "space_group": "P2_1", "lattice_lengths_A": [5.039, 5.06, 5.247], "face": "(001)", "cells_in_the_ending": 1, "outer_planes_before_relaxing": "O, O at 0.5 Å, Hf at 1.0 Å, Hf at 1.4 Å (the cut goes through a plane of O₂, and leaves it partly filled, with O)", "on_the_relaxed_bare_face": "each element's outermost atom lies at a depth of 0.0 Å for O, 0.9 Å for Hf and 3.5 Å for Zr", "hse06_gap_eV": 5.72, "r2scan_rvv10_gap_without_spin_orbit_coupling_eV": 4.6, "spin_orbit_coupling_included": true, "bare_ionisation_energy_eV": 8.74, "bare_electron_affinity_eV": 3.02}, "film": {"formula": "SiC", "space_group": "P6_3mc (4H)", "lattice_lengths_A": [3.074, 3.074, 10.063], "face": "(11-20)", "cells_in_the_ending": 1, "outer_planes_before_relaxing": "Si₄C₄, Si₄C₄ at 1.5 Å", "on_the_relaxed_bare_face": "each element's outermost atom lies at a depth of 0.0 Å for C and 0.2 Å for Si", "note": "The lattice lengths are the unstrained crystal's, and the bare levels the strained film's.", "hse06_gap_eV": 3.14, "r2scan_rvv10_gap_without_spin_orbit_coupling_eV": 2.57, "spin_orbit_coupling_included": false, "bare_ionisation_energy_eV": 6.41, "bare_electron_affinity_eV": 3.27}, "fit": "1 cell of SiC(11-20) on 2 of HfZrO₄(001), with [1-100] along [010], in 51.0 Å² and 192 atoms; the film is strained by +0.2% and −5.0% in the plane and +1.4% along its normal", "values": {"valence_offset_eV": 2.92, "conduction_offset_eV": 0.34, "work_of_separation_J_per_m2": 3.91, "shortest_distance_across_A": 1.68, "interface_dipole_eV": 0.59, "alignment": "staggered (type II), with the lower conduction edge in HfZrO₄ and the higher valence edge in SiC"}, "standard_errors": {"work_of_separation_J_per_m2": 0.02, "valence_offset_eV": 0.03, "conduction_offset_eV": 0.03, "interface_dipole_eV": 0.05}, "definitions": {"valence_offset_eV": "The film's valence edge less the substrate's.", "conduction_offset_eV": "The film's conduction edge less the substrate's.", "work_of_separation_J_per_m2": "The energy to part the interface into two relaxed slabs, with the film still strained.", "shortest_distance_across_A": "The shortest distance between an atom of the substrate and one of the film.", "interface_dipole_eV": "How far joining raises the film's levels against the substrate's, from where a common vacuum level puts them.", "standard_errors": "Rough allowances for tied endings, a field in a slab, charge in r²SCAN's bands or a semimetal's gap on the k-mesh. They aren't statistical, and leave out the method's own error."}, "search": ["the learned potential PET-MAD, with D3's dispersion, relaxed 32 placings of 2 pairs of endings, and has a work of separation of 3.95 J/m² for this one", "HfZrO₄ ends, before relaxing and in one cell of its face, in O, O at 0.5 Å, Hf at 1.0 Å, Hf at 1.4 Å (the cut goes through a plane of O₂, and leaves it partly filled, with O)", "SiC ends, before relaxing and in one cell of its face, in Si₄C₄, Si₄C₄ at 1.5 Å", "HfZrO₄'s indices are on its ordered cell's axes, and its (001) is the (100) face of its parent ferroelectric hafnia"], "other_endings": ["in the same DFT with HfZrO₄ ending in O, O at 0.5 Å, Zr at 1.1 Å, Zr at 1.4 Å (the cut goes through a plane of O₂, and leaves it partly filled, with O), which ranks 0.03 J/m² behind: valence offset +2.85 eV, conduction offset +0.27 eV, dipole +0.69 eV and work of separation 3.87 J/m², with a bare ionisation energy of 8.58 eV for HfZrO₄ and Si–O nearest across (its joined cell's furthest atom, of O, moved 2.00 Å; less sure, for a rearranged joined cell)", "another pair of endings ties with the first, in this ranking or in the potential's alone, so its values could have come first"], "bonding": "shortest distance across 1.68 Å (Si–O, the film's atom first); contacts within 1.17 times their covalent radii and 0.7 Å of both atoms' shortest: Si–O 7.8 per nm² at 1.68–1.71 Å, C–Hf 7.8 per nm² at 2.26–2.37 Å", "structure": {"cell_A": [[0.0, 5.06, 0.0], [-10.079, 0.0, 0.0], [0.0, 0.0, 51.84]], "symbols": "O O Zr Zr O O O O Hf Hf O O O O Zr Zr O O O O Hf Hf O O O O Zr Zr O O O O Hf Hf O O O O Zr Zr O O O O Hf Hf O O O O Zr Zr O O O O Hf Hf O O O O Zr Zr O O O O Hf Hf O O O O Zr Zr O O O O Hf Hf O O O O Zr Zr O O O O Hf Hf O O Si Si Si Si C C C C Si Si Si Si C C C C Si Si Si Si C C C C Si Si Si Si C C C C Si Si Si Si C C C C Si Si Si Si C C C C Si Si Si Si C C C C Si Si Si Si C C C C Si Si Si Si C C C C Si Si Si Si C C C C Si Si Si Si C C C C Si Si Si Si C C C C", "substrate_atoms": 96, "positions_from_the_learned_potential_A": [[-5.07, 1.25, 6.57], [-2.49, 3.94, 6.74], [-1.22, 2.53, 7.53], [-3.82, 0.05, 7.68], [-2.75, 1.61, 8.38], [-0.08, 3.79, 8.65], [-0.12, 1.27, 9.17], [-2.73, 4.19, 9.5], [-3.84, 2.53, 10.11], [-1.18, 0.02, 10.42], [-2.21, 1.75, 11.0], [-4.85, 3.79, 11.41], [-4.86, 1.27, 11.73], [-2.15, 4.36, 12.21], [-1.18, 2.51, 12.74], [-3.86, 5.04, 13.07], [-2.9, 1.83, 13.6], [-0.2, 3.78, 14.15], [-0.21, 1.25, 14.32], [-2.87, 4.34, 14.84], [-3.88, 2.52, 15.36], [-1.17, 5.05, 15.7], [-2.18, 1.8, 16.22], [-4.84, 3.78, 16.75], [-4.85, 1.25, 16.92], [-2.14, 4.36, 17.46], [-1.18, 2.51, 17.99], [-3.86, 5.04, 18.32], [-2.9, 1.83, 18.85], [-0.2, 3.78, 19.39], [-0.21, 1.25, 19.56], [-2.87, 4.34, 20.09], [-3.87, 2.52, 20.61], [-1.17, 5.05, 20.95], [-2.18, 1.8, 21.47], [-4.85, 3.78, 22.03], [-4.83, 1.26, 22.15], [-2.19, 4.28, 22.68], [-1.21, 2.5, 23.23], [-3.89, 5.02, 23.56], [-2.66, 1.51, 24.3], [-0.19, 3.75, 24.57], [-0.05, 1.25, 24.89], [-2.83, 4.1, 25.22], [-3.89, 2.5, 25.92], [-1.31, 0.01, 25.98], [-1.97, 2.05, 26.69], [-4.5, 0.64, 26.83], [-0.03, 1.25, 6.57], [-7.53, 3.94, 6.74], [-6.26, 2.53, 7.53], [-8.86, 0.05, 7.68], [-7.79, 1.61, 8.38], [-5.12, 3.79, 8.65], [-5.16, 1.27, 9.17], [-7.77, 4.19, 9.5], [-8.88, 2.53, 10.11], [-6.22, 0.02, 10.42], [-7.25, 1.75, 11.0], [-9.89, 3.79, 11.41], [-9.9, 1.27, 11.73], [-7.18, 4.36, 12.21], [-6.22, 2.51, 12.74], [-8.9, 5.04, 13.07], [-7.94, 1.83, 13.6], [-5.24, 3.78, 14.15], [-5.25, 1.25, 14.32], [-7.91, 4.34, 14.84], [-8.91, 2.52, 15.36], [-6.21, 5.05, 15.7], [-7.22, 1.8, 16.22], [-9.88, 3.78, 16.75], [-9.89, 1.25, 16.92], [-7.18, 4.36, 17.46], [-6.22, 2.51, 17.99], [-8.9, 5.04, 18.32], [-7.94, 1.83, 18.85], [-5.24, 3.78, 19.39], [-5.24, 1.25, 19.56], [-7.9, 4.34, 20.09], [-8.91, 2.52, 20.61], [-6.21, 5.05, 20.95], [-7.22, 1.8, 21.47], [-9.88, 3.8, 21.99], [-9.87, 1.28, 22.22], [-7.2, 4.33, 22.69], [-6.21, 2.55, 23.2], [-8.91, 5.02, 23.55], [-7.69, 1.58, 24.38], [-5.25, 3.88, 24.76], [-5.15, 1.42, 24.63], [-7.87, 4.22, 25.22], [-8.94, 2.6, 25.94], [-6.43, 0.36, 25.9], [-6.98, 2.25, 26.77], [-9.76, 4.2, 26.94], [-8.85, 2.6, 45.02], [-3.81, 2.18, 45.02], [-6.35, 0.82, 45.0], [-1.31, 3.96, 45.0], [-7.12, 2.37, 45.27], [-2.08, 2.41, 45.27], [-4.62, 0.62, 45.2], [-9.66, 4.16, 45.2], [-8.99, 4.97, 43.69], [-3.95, 4.87, 43.7], [-6.47, 3.18, 43.71], [-1.43, 1.61, 43.72], [-7.12, 4.89, 43.66], [-2.08, 4.95, 43.66], [-4.59, 3.16, 43.67], [-9.63, 1.62, 43.67], [-8.98, 2.43, 42.09], [-3.94, 2.35, 42.09], [-6.46, 0.66, 42.09], [-1.42, 4.12, 42.09], [-7.1, 2.38, 42.11], [-2.06, 2.4, 42.11], [-4.58, 0.63, 42.11], [-9.62, 4.15, 42.11], [-8.98, 4.94, 40.55], [-3.94, 4.89, 40.54], [-6.46, 3.19, 40.55], [-1.42, 1.59, 40.55], [-7.11, 4.91, 40.54], [-2.07, 4.93, 40.54], [-4.58, 3.17, 40.55], [-9.62, 1.61, 40.54], [-8.98, 2.41, 38.99], [-3.94, 2.37, 38.99], [-6.46, 0.67, 38.99], [-1.42, 4.11, 38.99], [-7.11, 2.39, 38.99], [-2.07, 2.39, 38.99], [-4.58, 0.65, 38.99], [-9.62, 4.13, 38.99], [-8.98, 4.94, 37.43], [-3.94, 4.9, 37.43], [-6.46, 3.2, 37.43], [-1.42, 1.58, 37.43], [-7.11, 4.92, 37.43], [-2.07, 4.92, 37.43], [-4.58, 3.18, 37.43], [-9.62, 1.6, 37.43], [-8.98, 2.41, 35.87], [-3.94, 2.37, 35.87], [-6.46, 0.67, 35.87], [-1.42, 4.11, 35.87], [-7.11, 2.39, 35.87], [-2.07, 2.39, 35.87], [-4.58, 0.65, 35.87], [-9.62, 4.13, 35.87], [-8.98, 4.94, 34.31], [-3.94, 4.9, 34.31], [-6.46, 3.2, 34.31], [-1.42, 1.58, 34.31], [-7.11, 4.92, 34.31], [-2.07, 4.92, 34.31], [-4.58, 3.18, 34.31], [-9.62, 1.6, 34.31], [-8.98, 2.41, 32.75], [-3.94, 2.37, 32.75], [-6.46, 0.65, 32.75], [-1.42, 4.12, 32.76], [-7.1, 2.38, 32.76], [-2.07, 2.4, 32.77], [-4.58, 0.65, 32.76], [-9.62, 4.14, 32.77], [-8.98, 4.95, 31.22], [-3.94, 4.9, 31.2], [-6.46, 3.17, 31.19], [-1.42, 1.6, 31.22], [-7.1, 4.89, 31.19], [-2.07, 4.94, 31.21], [-4.58, 3.17, 31.19], [-9.61, 1.61, 31.19], [-8.98, 2.42, 29.6], [-3.96, 2.37, 29.6], [-6.47, 0.6, 29.59], [-1.42, 4.15, 29.64], [-7.1, 2.33, 29.64], [-2.08, 2.44, 29.69], [-4.59, 0.64, 29.66], [-9.61, 4.15, 29.69], [-8.96, 5.0, 28.18], [-3.9, 4.88, 28.15], [-6.42, 3.13, 28.11], [-1.4, 1.61, 28.21], [-7.12, 4.82, 28.03], [-2.06, 4.96, 28.13], [-4.56, 3.18, 28.02], [-9.61, 1.64, 28.03]], "relaxed_positions_A": [[-5.07, 1.25, 6.57], [-2.49, 3.94, 6.74], [-1.22, 2.53, 7.53], [-3.82, 0.05, 7.68], [-2.75, 1.61, 8.38], [-0.08, 3.79, 8.65], [-0.12, 1.27, 9.17], [-2.73, 4.19, 9.5], [-3.84, 2.53, 10.11], [-1.18, 0.02, 10.42], [-2.21, 1.75, 11.0], [-4.85, 3.79, 11.41], [-4.86, 1.27, 11.73], [-2.15, 4.36, 12.21], [-1.18, 2.51, 12.74], [-3.86, 5.04, 13.07], [-2.9, 1.83, 13.6], [-0.2, 3.78, 14.15], [-0.21, 1.25, 14.32], [-2.87, 4.34, 14.84], [-3.88, 2.52, 15.36], [-1.17, 5.05, 15.7], [-2.18, 1.8, 16.22], [-4.84, 3.78, 16.75], [-4.85, 1.25, 16.92], [-2.14, 4.36, 17.46], [-1.18, 2.51, 17.99], [-3.86, 5.04, 18.32], [-2.9, 1.83, 18.85], [-0.2, 3.78, 19.39], [-0.21, 1.25, 19.56], [-2.87, 4.34, 20.09], [-3.87, 2.52, 20.61], [-1.17, 5.05, 20.95], [-2.18, 1.8, 21.47], [-4.83, 3.78, 22.01], [-4.82, 1.26, 22.14], [-2.18, 4.27, 22.64], [-1.2, 2.51, 23.26], [-3.87, 5.02, 23.57], [-2.6, 1.44, 24.3], [-0.17, 3.76, 24.55], [-0.02, 1.26, 24.89], [-2.78, 4.02, 25.14], [-3.88, 2.5, 25.97], [-1.33, 0.01, 25.95], [-1.96, 2.06, 26.69], [-4.47, 0.62, 26.8], [-0.03, 1.25, 6.57], [-7.53, 3.94, 6.74], [-6.26, 2.53, 7.53], [-8.86, 0.05, 7.68], [-7.79, 1.61, 8.38], [-5.12, 3.79, 8.65], [-5.16, 1.27, 9.17], [-7.77, 4.19, 9.5], [-8.88, 2.53, 10.11], [-6.22, 0.02, 10.42], [-7.25, 1.75, 11.0], [-9.89, 3.79, 11.41], [-9.9, 1.27, 11.73], [-7.18, 4.36, 12.21], [-6.22, 2.51, 12.74], [-8.9, 5.04, 13.07], [-7.94, 1.83, 13.6], [-5.24, 3.78, 14.15], [-5.25, 1.25, 14.32], [-7.91, 4.34, 14.84], [-8.91, 2.52, 15.36], [-6.21, 5.05, 15.7], [-7.22, 1.8, 16.22], [-9.88, 3.78, 16.75], [-9.89, 1.25, 16.92], [-7.18, 4.36, 17.46], [-6.22, 2.51, 17.99], [-8.9, 5.04, 18.32], [-7.94, 1.83, 18.85], [-5.24, 3.78, 19.39], [-5.24, 1.25, 19.56], [-7.9, 4.34, 20.09], [-8.91, 2.52, 20.61], [-6.21, 5.05, 20.95], [-7.22, 1.8, 21.47], [-9.86, 3.81, 21.97], [-9.88, 1.29, 22.21], [-7.19, 4.34, 22.67], [-6.2, 2.56, 23.23], [-8.89, 5.03, 23.57], [-7.67, 1.59, 24.36], [-5.24, 3.9, 24.74], [-5.11, 1.44, 24.63], [-7.85, 4.23, 25.2], [-8.93, 2.61, 25.96], [-6.42, 0.37, 25.91], [-6.96, 2.26, 26.74], [-9.76, 4.22, 26.9], [-8.84, 2.59, 45.03], [-3.8, 2.17, 45.03], [-6.34, 0.81, 45.01], [-1.3, 3.95, 45.0], [-7.11, 2.37, 45.27], [-2.07, 2.4, 45.28], [-4.61, 0.62, 45.21], [-9.65, 4.15, 45.2], [-8.98, 4.96, 43.7], [-3.94, 4.87, 43.7], [-6.46, 3.17, 43.72], [-1.42, 1.6, 43.72], [-7.11, 4.88, 43.67], [-2.07, 4.94, 43.67], [-4.58, 3.15, 43.68], [-9.62, 1.61, 43.67], [-8.97, 2.42, 42.09], [-3.93, 2.34, 42.09], [-6.45, 0.65, 42.09], [-1.41, 4.12, 42.09], [-7.09, 2.38, 42.12], [-2.06, 2.39, 42.12], [-4.57, 0.62, 42.11], [-9.61, 4.15, 42.11], [-8.97, 4.94, 40.55], [-3.93, 4.89, 40.55], [-6.45, 3.18, 40.56], [-1.41, 1.58, 40.56], [-7.1, 4.91, 40.55], [-2.06, 4.92, 40.55], [-4.57, 3.16, 40.55], [-9.61, 1.6, 40.55], [-8.97, 2.4, 38.99], [-3.93, 2.37, 38.99], [-6.45, 0.66, 39.0], [-1.41, 4.11, 38.99], [-7.1, 2.38, 39.0], [-2.06, 2.38, 38.99], [-4.57, 0.64, 38.99], [-9.61, 4.12, 38.99], [-8.97, 4.93, 37.44], [-3.93, 4.9, 37.44], [-6.45, 3.19, 37.44], [-1.41, 1.57, 37.44], [-7.1, 4.91, 37.44], [-2.06, 4.91, 37.44], [-4.57, 3.17, 37.44], [-9.61, 1.59, 37.44], [-8.97, 2.4, 35.88], [-3.93, 2.37, 35.88], [-6.45, 0.66, 35.88], [-1.41, 4.11, 35.88], [-7.1, 2.38, 35.88], [-2.06, 2.38, 35.88], [-4.57, 0.64, 35.88], [-9.61, 4.12, 35.88], [-8.97, 4.93, 34.32], [-3.93, 4.9, 34.32], [-6.45, 3.19, 34.32], [-1.41, 1.57, 34.32], [-7.1, 4.91, 34.32], [-2.06, 4.91, 34.32], [-4.57, 3.17, 34.32], [-9.61, 1.59, 34.32], [-8.97, 2.41, 32.76], [-3.93, 2.36, 32.76], [-6.45, 0.65, 32.75], [-1.41, 4.11, 32.76], [-7.09, 2.37, 32.76], [-2.06, 2.39, 32.77], [-4.57, 0.64, 32.76], [-9.61, 4.13, 32.77], [-8.97, 4.94, 31.22], [-3.93, 4.89, 31.21], [-6.45, 3.17, 31.2], [-1.41, 1.59, 31.22], [-7.09, 4.89, 31.19], [-2.06, 4.93, 31.21], [-4.57, 3.17, 31.19], [-9.6, 1.61, 31.19], [-8.97, 2.42, 29.61], [-3.94, 2.37, 29.61], [-6.46, 0.6, 29.6], [-1.41, 4.13, 29.64], [-7.09, 2.33, 29.63], [-2.06, 2.42, 29.68], [-4.58, 0.64, 29.65], [-9.6, 4.14, 29.68], [-8.96, 4.99, 28.17], [-3.89, 4.88, 28.15], [-6.42, 3.13, 28.11], [-1.39, 1.59, 28.21], [-7.11, 4.82, 28.01], [-2.05, 4.95, 28.11], [-4.55, 3.18, 28.02], [-9.6, 1.64, 28.02]], "largest_force_eV_per_A": 0.057}, "notes_on_the_results": {"warnings": ["HfZrO₄'s bare levels, and so the dipole, are those of its partly filled plane, and may be far from a real surface's. So may the line-up, where the crystals hardly bond.", "The joined cell has rearranged, moving an atom of O in HfZrO₄ by 2.0 Å, and another search could end elsewhere."]}, "run_times": ["structure search with the learned potential PET-MAD and D3 (192 atoms): 679 s on 16 vCPUs (AMD EPYC).", "r²SCAN+rVV10 potentials and edges of a bulk crystal in our DFT code, 2 runs (8 to 12 atoms): 9 s each on 16 vCPUs (AMD EPYC).", "HSE06 band edges of a bulk crystal in our DFT code, 2 runs (8 to 12 atoms): 6 to 15 s each on 16 vCPUs (AMD EPYC, Intel Xeon).", "r²SCAN+rVV10 relaxation of a slab in our DFT code, 5 runs (96 to 192 atoms): 59 to 1,505 s each on 16 vCPUs (AMD EPYC, Intel Xeon).", "r²SCAN+rVV10 single point of a slab in our DFT code, 5 runs (96 to 192 atoms): 19 to 193 s each on 16 vCPUs (AMD EPYC, Intel Xeon)."]}